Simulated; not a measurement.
{"formula": "K2SiO2(OH)2·5H2O", "space_group": "P2_1", "property": "orbital make-up of the electronic states", "method": {"name": "r²SCAN+rVV10, with Löwdin's projections of the states", "program": "our DFT code", "known_error": "In our tests on 61 crystals, our DFT code and VASP agreed within 0.05 eV on a centre and 1 point on a share nine times in ten, but another choice of orbitals often changes a share by 10 to 60% of itself, and typically moves a centre by 0.1 eV, or by 0.3 for an early metal's d and 0.7 for a metal's p."}, "notes": ["Our DFT code projects the states on free atoms' orbitals, made orthogonal by Löwdin's method, and our own script averages over energy, so counts and shares are approximate.", "A shell's centre is the mean energy of the middle 80% of its filled states, over all its element's atoms, and its marks are the means around their 10% and 90% points. Its count includes its share of the bonds, so a formally empty shell has one too.", "What a shell has below the lowest energy that is counted, as in the 2s bands of N, O and F, is left out, so its count can be short.", "Energies are from the valence-band top, and states are counted down to −12 eV, or −17 for K 3p. A shell may have gaps between its marks, so its centre is a mean and needn't be a level. Weight in a distant band can pull a mark far out, and the centre too.", "The shares of the highest filled and the lowest empty state are means over any states that are degenerate with them. Those within 0.3 eV can differ, since a flatter band nearby can outweigh that state.", "The remaining notes are on the crystal's structure and ground state.", "The gap in r²SCAN+rVV10 is typically 20 to 30% too narrow, by our tests."], "caution": "Some of these results are doubtful; see the notes after them.", "values": {"filled_shells": {"K 3p": {"electrons_per_atom": 6.0, "centre_eV": -10.91, "lower_mark_eV": -11.0, "upper_mark_eV": -10.7}, "H 1s": {"electrons_per_atom": 0.4, "centre_eV": -6.43, "lower_mark_eV": -7.3, "upper_mark_eV": -3.5}, "Si 3p": {"electrons_per_atom": 0.9, "centre_eV": -3.8, "lower_mark_eV": -6.8, "upper_mark_eV": -1.4}, "O 2p": {"electrons_per_atom": 5.1, "centre_eV": -2.78, "lower_mark_eV": -7.0, "upper_mark_eV": -0.5}}, "shares_within_0.3_eV_of_the_valence_band_top_percent": {"O 2p": 97, "H 1s": 1, "the rest": 1}, "shares_within_0.3_eV_of_the_conduction_band_bottom_percent": {"H 1s": 18, "O 2p": 3, "the rest": 79}, "shares_of_the_highest_filled_state_percent": {"O 2p": 98, "the rest": 1}, "shares_of_the_lowest_empty_state_percent": {"H 1s": 17, "O 2p": 1, "the rest": 81}}, "structure": {"cell": {"a": 6.567, "b": 5.892, "c": 11.804, "beta": 96.86}, "sites": [["K", "2a", 0.061, 0, 0.1393], ["K", "2a", 0.3988, 0.8875, 0.3973], ["H", "2a", 0.0754, 0.4928, 0.6175], ["H", "2a", 0.0748, 0.7383, 0.6731], ["H", "2a", 0.044, 0.5243, 0.2415], ["H", "2a", 0.122, 0.1994, 0.5129], ["H", "2a", 0.1893, 0.1371, 0.6449], ["H", "2a", 0.2622, 0.5316, 0.1894], ["H", "2a", 0.3129, 0.677, 0.0149], ["H", "2a", 0.3303, 0.2926, 1.0001], ["H", "2a", 0.4071, 0.8695, 0.6705], ["H", "2a", 0.4236, 0.4113, 0.852], ["H", "2a", 0.3635, 0.4078, 0.3421], ["H", "2a", 0.4733, 0.1477, 0.1627], ["Si", "2a", 0.3201, 0.9682, 0.8836], ["O", "2a", 0.014, 0.1238, 0.37], ["O", "2a", 0.1942, 0.2546, 0.5853], ["O", "2a", 0.205, 0.9414, 0.756], ["O", "2a", 0.2211, 0.7778, 0.9663], ["O", "2a", 0.1853, 0.5864, 0.2514], ["O", "2a", 0.2564, 0.2222, 0.9284], ["O", "2a", 0.434, 0.4353, 0.1029], ["O", "2a", 0.5105, 0.8435, 0.6181], ["O", "2a", 0.4759, -0.0105, 0.1883]], "relaxed_in": "r²SCAN+rVV10", "starting_structure": "a guess, made by putting other elements into another crystal's structure, and relaxing or resizing it with learned potentials"}, "ground_state": {"method": "r²SCAN+rVV10", "program": "our DFT code", "energy_above_hull_meV_per_atom": 0, "magnetic_order": "none"}, "notes_on_the_results": {"notes": ["The highest energy at which K 3p holds most of the states is −10.69 eV, and the next band begins 2.75 eV above that.", "The rest of the states lies in shells that aren't named, such as most elements' outer s, or in no orbital, as between the atoms. At the conduction-band bottom it is so large that the named shells are a poor description. Most metals' empty p shells aren't projected on, so their neighbours' counts and shares take in part of that weight."]}, "run_times": {"this_property": ["Our DFT code, r²SCAN+rVV10 single point with density of states (48 atoms, 60 k-points, 450-point k-mesh for the density of states): 1.9 min on 16 vCPUs (AMD EPYC)."]}}